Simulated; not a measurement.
{"material": "P-3m1 Tm₂O₂S(0001) on F-43m GaP(111)B", "family": "junctions of semiconductors and insulators", "design": {"substrate": "GaP", "film": "Tm2O2S", "fit": 1}, "method": "One abrupt interface between two stoichiometric slabs in vacuum, at 0 K, with the film strained to the substrate. Indices are on the axes of each space group's standard setting. Each crystal was relaxed beforehand in r²SCAN+rVV10 in VASP. The learned potential PET-MAD ranked its faces and endings, and with D3 chose the arrangement, and but for magnetic metals and some other magnets set the film's thinning and inner displacements and each slab's far face, which DFT holds as they are. r²SCAN+rVV10 in our DFT code (PAW, 480 eV, dipole correction) relaxed up to 6 Å on each side of the interface, and the same atoms of each slab alone, for up to three pairs of endings. The values are those of the pair with the highest work of separation less the cost of its two cuts, which is the potential's less what the bare slabs gain in DFT. Band edges are those of the unstrained bulk crystals in HSE06, plus any spin–orbit shift from r²SCAN in VASP, lined up by the atoms' potentials in each slab's middle, and followed to the interface along any field there.", "check_against_measurements": {"summary": "The valence offsets were compared with published measurements on 103 pairs, whatever face was measured, and the conduction offsets on 40, many of them derived from measured gaps. They were 0.91 and 0.93 eV off (root mean square). Half of the valence offsets were within 0.38 eV, but 19 missed by over 1 eV, and the worst by 3.9 eV. Sorted afterwards, those with a face that is said to be made neutral by a partly filled plane, or with a warning of a field, did no better than predicting no change, and those with a gap of over 6 eV were about 1.2 eV off. The work and the dipole are unchecked. About a fifth of the library was added after this comparison: most of its magnets, ordered alloys and semimetals, every crystal of over 24 atoms, and those with Pr, Nd or a noble gas.", "properties": {"valence offset": {"bar": "missed, with a mean error in a change of 0.92 eV, against a bar of 0.35 and 1.76 for predicting no change", "least_change_taken_as_resolved": "0.95 eV"}, "conduction offset": {"bar": "missed, with a mean error in a change of 0.70 eV, against a bar of 0.35 and 1.42 for predicting no change", "least_change_taken_as_resolved": "0.95 eV"}}}, "known_limit": "Where our DFT code holds a lanthanide's 4f shell in the core, it uses pslibrary's PAW files with an added f projector. That projector was set by agreement with VASP, so a repeat in VASP isn't wholly independent. Our DFT code often warns that a k-mesh, which is shifted off Γ, lacks the crystal's symmetry. For 107 bulk crystals with that warning, the HSE06 gaps were within 0.1 eV of VASP's. Its effect on the slabs is untested.", "warnings": ["The 4f electrons of Tm are held in the core, as for a trivalent atom, by pslibrary's PAW files with an added f projector that was set by agreement with VASP.", "Nothing tests how far the two crystals would react in time, or whether this interface could be grown. Other faces, endings or oxygen contents can give very different values."], "caution": "Some of these results are doubtful; see the notes after them.", "substrate": {"formula": "GaP", "space_group": "F-43m", "lattice_lengths_A": [5.434, 5.434, 5.434], "face": "(111)B", "cells_in_the_ending": 4, "outer_planes_before_relaxing": "Ga, P₄ at 2.4 Å", "on_the_relaxed_bare_face": "each element's outermost atom lies at a depth of 0.0 Å for Ga and 0.9 Å for P", "hse06_gap_eV": 2.21, "r2scan_rvv10_gap_without_spin_orbit_coupling_eV": 1.79, "spin_orbit_coupling_included": true, "bare_ionisation_energy_eV": 5.19, "bare_electron_affinity_eV": 2.97}, "film": {"formula": "Tm2O2S", "space_group": "P-3m1", "lattice_lengths_A": [3.705, 3.705, 6.474], "face": "(0001)", "cells_in_the_ending": 1, "outer_planes_before_relaxing": "O, Tm at 0.6 Å, S at 2.4 Å", "on_the_relaxed_bare_face": "each element's outermost atom lies at a depth of 0.0 Å for O, 0.5 Å for Tm and 2.3 Å for S", "note": "The lattice lengths are the unstrained crystal's, and the bare levels the strained film's.", "hse06_gap_eV": 4.13, "r2scan_rvv10_gap_without_spin_orbit_coupling_eV": 3.45, "spin_orbit_coupling_included": true, "bare_ionisation_energy_eV": 5.79, "bare_electron_affinity_eV": 1.66}, "fit": "4 cells of Tm₂O₂S(0001) on 4 of GaP(111)B, with [1-210] along [10-1], in 51.2 Å² and 124 atoms; the film is strained by +3.7% and +3.7% in the plane and −2.9% along its normal", "values": {"valence_offset_eV": -0.8, "conduction_offset_eV": 1.12, "work_of_separation_J_per_m2": 1.16, "shortest_distance_across_A": 1.81, "interface_dipole_eV": -0.19, "alignment": "straddling (type I), with the lower conduction edge in GaP and the higher valence edge in GaP"}, "standard_errors": {}, "definitions": {"valence_offset_eV": "The film's valence edge less the substrate's.", "conduction_offset_eV": "The film's conduction edge less the substrate's.", "work_of_separation_J_per_m2": "The energy to part the interface into two relaxed slabs, with the film still strained.", "shortest_distance_across_A": "The shortest distance between an atom of the substrate and one of the film.", "interface_dipole_eV": "How far joining raises the film's levels against the substrate's, from where a common vacuum level puts them."}, "search": ["the learned potential PET-MAD, with D3's dispersion, relaxed 32 placings of 2 pairs of endings, and has a work of separation of 1.15 J/m² for this one", "GaP(111)B is made neutral by a partly filled outer plane, and ends, before relaxing and in 4 cells of its face, in Ga, P₄ at 2.4 Å", "Tm₂O₂S ends, before relaxing and in one cell of its face, in O, Tm at 0.6 Å, S at 2.4 Å", "the potential has no spin, and was given Y in place of Tm"], "other_endings": ["in the same DFT with GaP ending in P₃, Ga₄ at 0.8 Å, which ranks 0.73 J/m² behind: valence offset +0.69 eV, conduction offset +2.61 eV, dipole −0.02 eV and work of separation 0.57 J/m², with a bare ionisation energy of 6.50 eV for GaP and Tm–P nearest across (its joined cell's furthest atom, of Ga, moved 0.44 Å; less sure, for a field in a slab, next to no gap in the joined cell and states deep in a bare slab's gap)"], "bonding": "shortest distance across 1.81 Å (O–Ga, the film's atom first); contacts within 1.17 times their covalent radii and 0.7 Å of both atoms' shortest: O–Ga 2.0 per nm² at 1.81 Å, Tm–P 7.8 per nm² at 3.03–3.36 Å", "structure": {"cell_A": [[7.685, 0.0, 0.0], [-3.843, 6.656, 0.0], [0.0, 0.0, 56.0]], "symbols": "Ga Ga Ga P P P P Ga Ga Ga Ga P P P P Ga Ga Ga Ga P P P P Ga Ga Ga Ga P P P P Ga Ga Ga Ga P P P P Ga Ga Ga Ga P P P P Ga Ga Ga Ga P P P P Ga Ga Ga Ga P P P P Ga O Tm S Tm O O Tm S Tm O O Tm S Tm O O Tm S Tm O O Tm S Tm O O Tm S Tm O O Tm S Tm O O Tm S Tm O O Tm S Tm O O Tm S Tm O O Tm S Tm O O Tm S Tm O", "substrate_atoms": 64, "positions_from_the_learned_potential_A": [[0.14, 4.36, 6.69], [1.92, 1.27, 6.69], [3.71, 4.36, 6.69], [4.05, 2.1, 6.79], [1.92, 5.79, 6.79], [-0.21, 2.1, 6.79], [-1.92, 5.55, 6.86], [1.92, 5.56, 9.18], [3.85, 2.22, 9.18], [-1.92, 5.55, 9.27], [-0.01, 2.22, 9.18], [5.77, 3.32, 10.01], [7.68, 0.01, 10.01], [1.92, 3.33, 10.0], [3.85, 0.01, 10.01], [-0.0, 0.0, 12.35], [-1.92, 3.33, 12.35], [3.84, 0.0, 12.35], [1.92, 3.33, 12.35], [0.0, 4.44, 13.14], [1.92, 1.11, 13.14], [3.84, 4.44, 13.14], [5.76, 1.11, 13.14], [1.92, 1.11, 15.49], [-0.0, 4.44, 15.49], [5.76, 1.11, 15.49], [3.84, 4.44, 15.49], [1.92, 5.55, 16.27], [3.84, 2.22, 16.27], [-1.92, 5.55, 16.27], [0.0, 2.22, 16.27], [3.84, 2.22, 18.63], [1.92, 5.55, 18.63], [-0.0, 2.22, 18.63], [-1.92, 5.55, 18.63], [-0.0, 0.0, 19.41], [-1.92, 3.33, 19.41], [3.84, 0.0, 19.41], [1.92, 3.33, 19.41], [-1.92, 3.33, 21.76], [-0.0, 0.0, 21.76], [1.92, 3.33, 21.76], [3.84, 0.0, 21.76], [1.92, 1.11, 22.55], [-0.0, 4.44, 22.55], [5.76, 1.11, 22.55], [3.84, 4.44, 22.55], [0.0, 4.41, 24.91], [1.9, 1.12, 24.91], [3.84, 4.44, 24.91], [5.78, 1.12, 24.91], [3.84, 2.21, 25.63], [1.91, 5.55, 25.63], [-0.0, 2.22, 25.83], [-1.91, 5.55, 25.63], [1.81, 5.6, 27.96], [3.84, 2.09, 27.96], [-1.81, 5.61, 27.95], [-0.0, 2.21, 28.29], [5.67, 3.38, 28.85], [3.84, 6.55, 28.85], [2.01, 3.37, 28.86], [-0.0, 6.65, 28.97], [3.84, 4.43, 29.86], [1.92, 3.32, 49.31], [1.92, 1.1, 48.74], [-0.0, 2.21, 46.88], [1.92, 3.32, 45.02], [1.92, 1.1, 44.45], [1.92, 3.32, 42.78], [1.92, 1.1, 42.26], [-0.0, 2.21, 40.47], [1.92, 3.32, 38.69], [1.92, 1.1, 38.16], [1.92, 3.32, 36.43], [1.93, 1.1, 35.89], [-0.0, 2.21, 34.06], [1.83, 3.27, 32.21], [1.88, 1.13, 31.68], [3.84, 6.65, 49.31], [3.84, 4.43, 48.74], [1.92, 5.54, 46.88], [3.84, 6.65, 45.02], [3.84, 4.43, 44.45], [3.84, 6.65, 42.78], [3.84, 4.43, 42.26], [1.92, 5.54, 40.47], [3.84, 6.65, 38.69], [3.84, 4.43, 38.16], [3.84, 6.65, 36.43], [3.84, 4.43, 35.87], [1.91, 5.54, 34.02], [-0.0, 0.1, 32.22], [3.84, 4.43, 31.69], [5.76, 3.32, 49.31], [5.76, 1.1, 48.74], [3.84, 2.21, 46.88], [5.76, 3.32, 45.02], [5.76, 1.1, 44.45], [5.76, 3.32, 42.78], [5.76, 1.1, 42.26], [3.84, 2.21, 40.47], [5.76, 3.32, 38.69], [5.76, 1.1, 38.16], [5.77, 3.32, 36.43], [5.75, 1.1, 35.89], [3.84, 2.21, 34.02], [-1.83, 3.27, 32.22], [5.8, 1.13, 31.68], [-0.0, 6.65, 49.31], [-0.0, 4.43, 48.74], [-1.93, 5.54, 46.88], [-0.0, 6.65, 45.02], [-0.0, 4.43, 44.45], [-0.0, 6.65, 42.78], [-0.0, 4.43, 42.26], [-1.92, 5.54, 40.47], [-0.0, 6.65, 38.69], [-0.0, 4.43, 38.16], [-0.0, 6.65, 36.44], [-0.0, 4.44, 35.89], [-1.92, 5.54, 34.02], [-0.0, 6.65, 32.04], [-0.0, 4.38, 31.68]], "relaxed_positions_A": [[0.14, 4.36, 6.69], [1.92, 1.27, 6.69], [3.71, 4.36, 6.69], [4.05, 2.1, 6.79], [1.92, 5.79, 6.79], [-0.21, 2.1, 6.79], [-1.92, 5.55, 6.86], [1.92, 5.56, 9.18], [3.85, 2.22, 9.18], [-1.92, 5.55, 9.27], [-0.01, 2.22, 9.18], [5.77, 3.32, 10.01], [7.68, 0.01, 10.01], [1.92, 3.33, 10.0], [3.85, 0.01, 10.01], [0.0, 0.0, 12.35], [-1.92, 3.33, 12.35], [3.84, 0.0, 12.35], [1.92, 3.33, 12.35], [0.0, 4.44, 13.14], [1.92, 1.11, 13.14], [3.84, 4.44, 13.14], [5.76, 1.11, 13.14], [1.92, 1.11, 15.49], [0.0, 4.44, 15.49], [5.76, 1.11, 15.49], [3.84, 4.44, 15.49], [1.92, 5.55, 16.27], [3.84, 2.22, 16.27], [-1.92, 5.55, 16.27], [0.0, 2.22, 16.27], [3.84, 2.22, 18.63], [1.92, 5.55, 18.63], [0.0, 2.22, 18.63], [-1.92, 5.55, 18.63], [0.0, 0.0, 19.41], [-1.92, 3.33, 19.41], [3.84, 0.0, 19.41], [1.92, 3.33, 19.41], [-1.92, 3.33, 21.76], [0.0, 0.0, 21.76], [1.92, 3.33, 21.76], [3.84, 0.0, 21.76], [1.92, 1.11, 22.55], [0.0, 4.44, 22.55], [5.76, 1.11, 22.55], [3.84, 4.44, 22.55], [-0.0, 4.42, 24.91], [1.9, 1.12, 24.91], [3.84, 4.44, 24.91], [5.78, 1.12, 24.91], [3.84, 2.21, 25.65], [1.91, 5.55, 25.65], [-0.0, 2.22, 25.84], [-1.91, 5.55, 25.65], [1.81, 5.61, 27.97], [3.84, 2.09, 27.97], [-1.82, 5.61, 27.97], [-0.0, 2.22, 28.3], [5.68, 3.38, 28.87], [3.84, 6.55, 28.87], [2.01, 3.38, 28.87], [-0.0, 6.65, 29.02], [3.84, 4.44, 29.93], [1.92, 3.32, 49.12], [1.92, 1.1, 48.55], [-0.0, 2.21, 46.68], [1.92, 3.32, 44.83], [1.92, 1.11, 44.25], [1.92, 3.32, 42.59], [1.92, 1.11, 42.06], [-0.0, 2.21, 40.28], [1.92, 3.32, 38.49], [1.92, 1.11, 37.97], [1.92, 3.32, 36.31], [1.93, 1.1, 35.79], [-0.0, 2.22, 34.02], [1.82, 3.26, 32.22], [1.87, 1.13, 31.71], [3.84, 6.65, 49.12], [3.84, 4.43, 48.55], [1.92, 5.54, 46.68], [3.84, 6.65, 44.83], [3.84, 4.43, 44.25], [3.84, 6.65, 42.59], [3.84, 4.43, 42.06], [1.92, 5.54, 40.28], [3.84, 6.65, 38.49], [3.84, 4.43, 37.97], [3.84, 6.66, 36.31], [3.84, 4.43, 35.77], [1.91, 5.55, 33.98], [-0.0, 0.12, 32.22], [3.84, 4.43, 31.74], [5.76, 3.32, 49.12], [5.76, 1.1, 48.55], [3.84, 2.21, 46.68], [5.76, 3.32, 44.83], [5.76, 1.11, 44.25], [5.76, 3.32, 42.59], [5.76, 1.11, 42.06], [3.84, 2.21, 40.28], [5.76, 3.32, 38.49], [5.76, 1.11, 37.97], [5.76, 3.32, 36.31], [5.75, 1.1, 35.79], [3.84, 2.21, 33.98], [-1.82, 3.26, 32.22], [5.81, 1.14, 31.71], [-0.0, 6.65, 49.12], [-0.0, 4.43, 48.55], [-1.93, 5.54, 46.68], [-0.0, 6.65, 44.83], [-0.0, 4.43, 44.25], [-0.0, 6.65, 42.59], [-0.0, 4.43, 42.06], [-1.92, 5.54, 40.28], [-0.0, 6.65, 38.49], [-0.0, 4.43, 37.97], [-0.0, 6.65, 36.32], [-0.0, 4.45, 35.79], [-1.92, 5.55, 33.98], [-0.0, 6.65, 32.05], [-0.0, 4.38, 31.71]], "largest_force_eV_per_A": 0.034}, "notes_on_the_results": {"warnings": ["Alone, the slab of GaP has states deep in its gap, as a face that isn't fully reconstructed does. Its bare levels, the dipole and the work may therefore be far from a real surface's, and so may the line-up where the crystals hardly bond.", "The slab of Tm₂O₂S carries a field, by which its levels are put 0.15 eV higher at the interface than in its middle. The values are less sure for that.", "In the slab of Tm₂O₂S, the elements' potentials have shifted from the bulk's by amounts that differ by 0.33 eV, and their mean places its edges.", "The joined cell has rearranged, moving an atom of Ga in GaP by 2.5 Å, and another search could end elsewhere.", "Alone, the slab of GaP has rearranged, moving an atom of Ga by 2.5 Å, much as in the joined cell. Its bare levels are that slab's, and the work is measured against it."]}, "run_times": ["structure search with the learned potential PET-MAD and D3 (124 atoms): 306 s on 16 vCPUs (AMD EPYC).", "r²SCAN+rVV10 potentials and edges of a bulk crystal in our DFT code, 2 runs (2 to 5 atoms): 3 to 8 s each on 16 vCPUs (AMD EPYC, Intel Xeon).", "HSE06 band edges of a bulk crystal in our DFT code (2 atoms): 8 s on 16 vCPUs (Intel Xeon).", "HSE06 band edges of a bulk crystal in our DFT code (5 atoms): 21 s on 16 vCPUs (AMD EPYC).", "r²SCAN+rVV10 relaxation of a slab in our DFT code, 5 runs (60 to 124 atoms): 105 to 1,464 s each on 16 vCPUs (AMD EPYC, Intel Xeon).", "r²SCAN+rVV10 single point of a slab in our DFT code, 5 runs (60 to 124 atoms): 47 to 514 s each on 16 vCPUs (AMD EPYC, Intel Xeon)."]}